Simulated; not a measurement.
{"formula": "Ag13In5", "space_group": "Pm", "property": "plasma frequency and Fermi velocity", "method": {"name": "r²SCAN", "program": "The DFT code and BoltzTraP2 26.3.1", "known_error": "In our tests on 28 metals, its plasma frequencies missed the measured ones by 13% in the median and were mostly too high, most of all in the magnets Fe and FeSn, at 1.7 and 2.6 times the measured."}, "notes": ["BoltzTraP2 interpolated the bands from 6698 irreducible k-points. The sums over the Fermi surface are at 300 K, without spin–orbit coupling. The plasma frequency is Drude's, unscreened. All electrons are taken to have one mean free path λ, which isn't calculated. Correlations that make electrons heavier are left out."], "structure": {"cell": {"a": 8.076, "b": 2.977, "c": 14.042, "beta": 90.07}, "sites": [["Ag", "1a", 0, 0, 0], ["Ag", "1a", 0.001, 0, 0.6905], ["Ag", "1a", 0.0433, 0, 0.3499], ["Ag", "1a", 0.5021, 0, 0.1935], ["Ag", "1a", 0.5097, 0, 0.4992], ["Ag", "1a", 0.5412, 0, 0.8452], ["Ag", "1a", 0.8511, 0, 0.5131], ["Ag", "1b", 0.1623, 0.5, 0.5266], ["Ag", "1b", 0.1695, 0.5, 0.1668], ["Ag", "1b", 0.2108, 0.5, 0.8451], ["Ag", "1b", 0.6696, 0.5, 0.0273], ["Ag", "1b", 0.6728, 0.5, 0.6611], ["Ag", "1b", 0.7153, 0.5, 0.3508], ["In", "1a", 0.3486, 0, 0.0128], ["In", "1a", 0.3498, 0, 0.6766], ["In", "1a", 0.85, 0, 0.1828], ["In", "1b", 0.3515, 0.5, 0.3487], ["In", "1b", 0.8485, 0.5, 0.8439]], "relaxed_in": "r²SCAN", "starting_structure": "a guess, made by putting other elements into another crystal's structure, and relaxing or resizing it with learned potentials"}, "values": {"plasma_frequency_eV": 5.82, "rms_fermi_velocity_1e5_m_per_s": 10.3, "resistivity_times_mean_free_path_1e-16_ohm_m2": 15.9, "lowest_plasma_frequency_eV": 5.57, "highest_plasma_frequency_eV": 6.02, "resistivity_times_mean_free_path_along_best_axis_1e-16_ohm_m2": 15.6, "resistivity_times_mean_free_path_along_worst_axis_1e-16_ohm_m2": 16.2}, "ground_state": {"method": "r²SCAN", "program": "dft", "energy_above_hull_meV_per_atom": 39, "magnetic_order": "none"}, "notes_on_the_results": {"notes": ["The plasma frequency is 6.02 eV along c, 5.87 along a and 5.57 along b, with a root mean square of 5.82. On their own k-mesh, these sums have 0.23 states per eV and atom at the Fermi level.", "The resistivity times λ is 15.6 × 10⁻¹⁶ Ω m² at 4° from a, 15.8 along b and 16.2 at 4° from the normal to the ab plane, with a harmonic mean of 15.9.", "The remaining notes are on the crystal's structure and ground state.", "The crystal's relaxation began in space group P1 with 18 atoms in the primitive cell, and ended within 0.03 Å of the higher symmetry of space group Pm."]}, "run_times": {"this_property": ["r²SCAN single point with band energies, 26 runs (18 atoms, 144 k-points): from 48 s (bands at 110 k-points) to 4.2 min (bands at 464 k-points) on 16 vCPUs, summing to 80 min.", "BoltzTraP2, band interpolation and Boltzmann transport, 4 runs (18 atoms, 10 bands): from 12 s (110 irreducible k-points) to 30 s (2,322 irreducible k-points) on 4 vCPUs (Intel Xeon), summing to 69 s.", "BoltzTraP2, band interpolation and Boltzmann transport (18 atoms, 10 bands, 6,698 irreducible k-points): 95 s on 32 vCPUs (Intel Xeon).", "Together these used 22 vCPU-hours."]}}